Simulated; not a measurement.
{"material": "Pm-3m SrTiO₃(110) on R-3m SrUO₄(11-20)", "family": "junctions of semiconductors and insulators", "design": {"substrate": "SrUO4", "film": "SrTiO3", "fit": 1}, "method": "One abrupt interface between two stoichiometric slabs in vacuum, at 0 K, with the film strained to the substrate. Indices are on the axes of each space group's standard setting. Each crystal was relaxed beforehand in r²SCAN+rVV10 in VASP. The learned potential PET-MAD ranked its faces and endings, and with D3 chose the arrangement, and but for magnetic metals and some other magnets set the film's thinning and inner displacements and each slab's far face, which DFT holds as they are. r²SCAN+rVV10 in our DFT code (PAW, 480 eV, dipole correction) relaxed up to 6 Å on each side of the interface, and the same atoms of each slab alone, for up to three pairs of endings. The values are those of the pair with the highest work of separation less the cost of its two cuts, which is the potential's less what the bare slabs gain in DFT. That pair's bare substrate is then looked up in a table, made once beforehand, of the slabs that this library's calculations relaxed for the same cut of that face. The lowest in the same cell and on the same k-mesh is taken, unless one on another mesh, or in a smaller cell that tiles this one, is clearly lower. Any with more paired anions is passed over. The table's slab is run as it stands, in this cell and on this k-mesh, and here it's 0.06 J/m² lower than the search's own. So the work of separation, the substrate's bare levels and the dipole are that slab's. The bare film is the search's own, and may not be its lowest. The field that carries the joined cell's band edges to the interface is still fitted with the search's own slab. Band edges are those of the unstrained bulk crystals in HSE06, plus any spin–orbit shift, lined up by the atoms' potentials in each slab's middle, and followed to the interface along any field there. The spin–orbit shifts of SrUO₄ and SrTiO₃ are from r²SCAN in VASP.", "check_against_measurements": {"summary": "The valence offsets were compared with published measurements on 103 pairs, whatever face was measured, and the conduction offsets on 40, many of them derived from measured gaps. They were 0.91 and 0.93 eV off (root mean square). Half of the valence offsets were within 0.38 eV, but 19 missed by over 1 eV, and the worst by 3.9 eV. Sorted afterwards, those with a face that is said to be made neutral by a partly filled plane, or with a warning of a field, did no better than predicting no change, and those with a gap of over 6 eV were about 1.2 eV off. The work and the dipole are unchecked. About a fifth of the library was added after this comparison: most of its magnets, ordered alloys and semimetals, every crystal of over 24 atoms, and those with Pr, Nd or a noble gas.", "properties": {"valence offset": {"bar": "missed, with a mean error in a change of 0.92 eV, against a bar of 0.35 and 1.76 for predicting no change", "least_change_taken_as_resolved": "0.95 eV"}, "conduction offset": {"bar": "missed, with a mean error in a change of 0.70 eV, against a bar of 0.35 and 1.42 for predicting no change", "least_change_taken_as_resolved": "0.95 eV"}}}, "known_limit": "Our DFT code often warns that a k-mesh, which is shifted off Γ, lacks the crystal's symmetry. For 107 bulk crystals with that warning, the HSE06 gaps were within 0.1 eV of VASP's. Its effect on the slabs is untested.", "warnings": ["Nothing tests how far the two crystals would react in time, or whether this interface could be grown. Other faces, endings or oxygen contents can give very different values."], "caution": "Some of these results are doubtful; see the notes after them.", "substrate": {"formula": "SrUO4", "space_group": "R-3m", "lattice_lengths_A": [3.905, 3.905, 18.553], "face": "(11-20)", "cells_in_the_ending": 1, "outer_planes_before_relaxing": "SrUO₄, SrUO₄ at 2.0 Å", "on_the_relaxed_bare_face": "each element's outermost atom lies at a depth of 0.0 Å for O, 0.0 Å for Sr and 0.2 Å for U", "hse06_gap_eV": 3.35, "r2scan_rvv10_gap_without_spin_orbit_coupling_eV": 2.35, "spin_orbit_coupling_included": true, "bare_ionisation_energy_eV": 5.74, "bare_electron_affinity_eV": 2.39}, "film": {"formula": "SrTiO3", "space_group": "Pm-3m", "lattice_lengths_A": [3.902, 3.902, 3.902], "face": "(110)", "cells_in_the_ending": 1, "outer_planes_before_relaxing": "O, SrTiO at 1.4 Å, O₂ at 2.8 Å (the cut goes through a plane of O₂, and leaves it partly filled, with O)", "on_the_relaxed_bare_face": "each element's outermost atom lies at a depth of 0.0 Å for O, 1.0 Å for Ti and 1.1 Å for Sr", "note": "The lattice lengths are the unstrained crystal's, and the bare levels the strained film's.", "hse06_gap_eV": 3.34, "r2scan_rvv10_gap_without_spin_orbit_coupling_eV": 2.27, "spin_orbit_coupling_included": true, "bare_ionisation_energy_eV": 7.32, "bare_electron_affinity_eV": 3.99}, "fit": "2 cells of SrTiO₃(110) on 1 of SrUO₄(11-20), with [1-1-1] along [1-10-1], in 41.8 Å² and 130 atoms; the film is strained by +0.1% and −2.9% in the plane and +1.0% along its normal", "values": {"valence_offset_eV": 0.95, "conduction_offset_eV": 0.94, "work_of_separation_J_per_m2": 1.36, "shortest_distance_across_A": 1.98, "interface_dipole_eV": 2.53, "alignment": "staggered (type II), with the lower conduction edge in SrUO₄ and the higher valence edge in SrTiO₃"}, "standard_errors": {}, "definitions": {"valence_offset_eV": "The film's valence edge less the substrate's.", "conduction_offset_eV": "The film's conduction edge less the substrate's.", "work_of_separation_J_per_m2": "The energy to part the interface into two relaxed slabs, with the film still strained.", "shortest_distance_across_A": "The shortest distance between an atom of the substrate and one of the film.", "interface_dipole_eV": "How far joining raises the film's levels against the substrate's, from where a common vacuum level puts them."}, "search": ["the learned potential PET-MAD, with D3's dispersion, relaxed 32 placings, and has a work of separation of 1.53 J/m² for this one, against its own bare slabs", "SrUO₄ ends, before relaxing and in one cell of its face, in SrUO₄, SrUO₄ at 2.0 Å", "SrTiO₃ ends, before relaxing and in one cell of its face, in O, SrTiO at 1.4 Å, O₂ at 2.8 Å (the cut goes through a plane of O₂, and leaves it partly filled, with O)"], "other_endings": [], "bonding": "shortest distance across 1.98 Å (Ti–O, the film's atom first); contacts within 1.17 times their covalent radii and 0.7 Å of both atoms' shortest: Ti–O 2.4 per nm² at 1.98 Å, O–U 2.4 per nm² at 2.21 Å, O–Sr 2.4 per nm² at 2.33 Å, Sr–O 4.8 per nm² at 2.62–2.99 Å", "structure": {"cell_A": [[6.583, 0.0, 0.0], [-2.316, 6.354, 0.0], [0.0, 0.0, 51.84]], "symbols": "Sr U O O O O Sr U O O O O Sr U O O O O Sr U O O O O Sr U O O O O Sr U O O O O Sr U O O O O Sr U O O O O Sr U O O O O Sr U O O O O O Sr Ti O O O Sr Ti O O O Sr Ti O O O Sr Ti O O O Sr Ti O O O Sr Ti O O O Sr Ti O O O Sr Ti O O O Sr Ti O O O Sr Ti O O O Sr Ti O O O Sr Ti O O O Sr Ti O O O Sr Ti O O", "substrate_atoms": 60, "positions_from_the_learned_potential_A": [[-1.15, 3.16, 6.56], [1.0, 6.34, 6.8], [3.0, 2.04, 6.57], [1.32, 4.26, 6.6], [5.16, 0.6, 6.57], [-0.85, 5.71, 6.58], [-2.3, 6.35, 8.53], [2.14, 3.17, 8.54], [1.9, 5.48, 8.67], [2.38, 0.86, 8.67], [4.01, 3.79, 8.46], [0.27, 2.54, 8.47], [-1.15, 3.18, 10.52], [0.98, 6.35, 10.58], [3.02, 2.33, 10.52], [1.25, 4.03, 10.53], [5.14, 0.68, 10.56], [-0.87, 5.67, 10.56], [6.58, 0.0, 12.49], [2.13, 3.18, 12.49], [1.82, 5.46, 12.49], [2.45, 0.89, 12.49], [3.99, 3.85, 12.49], [0.28, 2.5, 12.49], [5.42, 3.18, 14.45], [3.29, 0.0, 14.45], [2.98, 2.29, 14.45], [1.29, 4.07, 14.45], [5.15, 0.68, 14.45], [-0.88, 5.68, 14.45], [6.58, 0.0, 16.4], [2.13, 3.18, 16.4], [1.82, 5.46, 16.4], [2.45, 0.89, 16.4], [3.99, 3.85, 16.4], [0.28, 2.5, 16.4], [5.42, 3.18, 18.35], [3.29, 0.0, 18.35], [2.98, 2.29, 18.35], [1.29, 4.07, 18.35], [5.15, 0.68, 18.35], [-0.88, 5.68, 18.35], [6.56, 0.02, 20.33], [2.18, 3.17, 20.27], [1.81, 5.39, 20.4], [2.43, 0.9, 20.26], [4.02, 3.83, 20.31], [0.31, 2.6, 20.45], [5.43, 3.17, 22.42], [3.24, 0.06, 22.25], [2.87, 2.33, 22.25], [1.35, 4.4, 22.83], [5.12, 0.66, 22.4], [-0.93, 5.66, 22.19], [-2.13, 6.22, 24.21], [2.13, 2.99, 24.33], [1.1, 4.16, 25.87], [2.72, 0.66, 24.21], [3.86, 3.85, 24.3], [0.38, 2.23, 24.16], [-1.28, 5.65, 45.28], [5.15, 3.4, 44.16], [6.45, 0.09, 44.26], [0.56, 1.95, 44.43], [5.02, 1.15, 42.89], [-1.68, 5.9, 42.7], [0.73, 1.83, 41.38], [4.05, 1.81, 41.43], [5.04, 3.46, 41.42], [-1.57, 5.82, 40.02], [5.11, 1.06, 40.02], [5.06, 3.44, 38.63], [6.22, 0.26, 38.63], [0.7, 1.85, 38.63], [5.11, 1.06, 37.24], [-1.57, 5.82, 37.24], [0.7, 1.85, 35.84], [4.0, 1.85, 35.84], [5.06, 3.44, 35.84], [-1.57, 5.82, 34.45], [5.11, 1.06, 34.45], [5.06, 3.44, 33.06], [6.22, 0.26, 33.06], [0.7, 1.85, 33.06], [5.17, 1.05, 31.59], [-1.53, 5.74, 31.8], [0.71, 1.89, 30.39], [3.95, 1.84, 30.17], [5.06, 3.45, 30.19], [-1.72, 6.05, 29.22], [4.78, 1.15, 28.61], [5.02, 3.5, 27.37], [6.33, 0.22, 27.76], [0.44, 2.01, 27.59], [-1.53, 5.89, 26.45], [3.17, 2.47, 45.28], [3.02, 0.23, 44.16], [2.0, 3.27, 44.26], [2.7, 5.13, 44.43], [0.57, 4.33, 42.89], [2.77, 2.73, 42.7], [2.86, 5.0, 41.38], [-0.4, 4.99, 41.43], [2.91, 0.28, 41.42], [2.88, 2.65, 40.02], [0.66, 4.24, 40.02], [2.93, 0.26, 38.63], [1.77, 3.44, 38.63], [2.84, 5.03, 38.63], [0.66, 4.24, 37.24], [2.88, 2.65, 37.24], [2.84, 5.03, 35.84], [-0.45, 5.03, 35.84], [2.93, 0.26, 35.84], [2.88, 2.65, 34.45], [0.66, 4.24, 34.45], [2.93, 0.26, 33.06], [1.77, 3.44, 33.06], [2.84, 5.03, 33.06], [0.67, 4.18, 31.62], [2.93, 2.67, 31.75], [2.82, 5.0, 30.34], [-0.41, 5.02, 30.27], [2.92, 0.28, 30.46], [2.67, 2.76, 29.09], [0.49, 4.49, 28.72], [3.07, 0.07, 26.89], [1.75, 3.4, 27.5], [2.87, 5.05, 27.65], [2.94, 2.44, 26.38]], "relaxed_positions_A": [[-1.15, 3.16, 6.56], [1.0, 6.34, 6.8], [3.0, 2.04, 6.57], [1.32, 4.26, 6.6], [5.16, 0.6, 6.57], [-0.85, 5.71, 6.58], [-2.3, 6.35, 8.53], [2.14, 3.17, 8.54], [1.9, 5.48, 8.67], [2.38, 0.86, 8.67], [4.01, 3.79, 8.46], [0.27, 2.54, 8.47], [-1.15, 3.18, 10.52], [0.98, 6.35, 10.58], [3.02, 2.33, 10.52], [1.25, 4.03, 10.53], [5.14, 0.68, 10.56], [-0.87, 5.67, 10.56], [6.58, 0.0, 12.49], [2.13, 3.18, 12.49], [1.82, 5.46, 12.49], [2.45, 0.89, 12.49], [3.99, 3.85, 12.49], [0.28, 2.5, 12.49], [5.42, 3.18, 14.45], [3.29, 0.0, 14.45], [2.98, 2.29, 14.45], [1.29, 4.07, 14.45], [5.15, 0.68, 14.45], [-0.88, 5.68, 14.45], [6.58, 0.0, 16.4], [2.13, 3.18, 16.4], [1.82, 5.46, 16.4], [2.45, 0.89, 16.4], [3.99, 3.85, 16.4], [0.28, 2.5, 16.4], [5.42, 3.18, 18.35], [3.29, 0.0, 18.35], [2.98, 2.29, 18.35], [1.29, 4.07, 18.35], [5.15, 0.68, 18.35], [-0.88, 5.68, 18.35], [6.56, 0.01, 20.34], [2.16, 3.18, 20.31], [1.82, 5.44, 20.33], [2.41, 0.9, 20.25], [4.0, 3.83, 20.31], [0.3, 2.58, 20.42], [5.44, 3.14, 22.43], [3.25, 0.02, 22.22], [2.94, 2.28, 22.21], [1.38, 4.3, 22.63], [5.15, 0.6, 22.39], [-0.92, 5.63, 22.16], [-2.09, 6.21, 24.21], [2.15, 2.98, 24.33], [1.18, 4.19, 25.79], [2.71, 0.61, 24.14], [3.87, 3.86, 24.24], [0.39, 2.23, 24.15], [-1.27, 5.63, 45.27], [5.16, 3.39, 44.15], [6.46, 0.07, 44.25], [0.57, 1.94, 44.42], [5.03, 1.13, 42.88], [-1.67, 5.89, 42.69], [0.74, 1.81, 41.37], [4.06, 1.8, 41.42], [5.05, 3.44, 41.41], [-1.56, 5.81, 40.02], [5.12, 1.04, 40.02], [5.07, 3.43, 38.62], [6.23, 0.25, 38.62], [0.71, 1.84, 38.62], [5.12, 1.04, 37.23], [-1.56, 5.81, 37.23], [0.71, 1.84, 35.83], [4.01, 1.84, 35.83], [5.07, 3.43, 35.83], [-1.56, 5.81, 34.44], [5.12, 1.04, 34.44], [5.07, 3.43, 33.05], [6.23, 0.25, 33.05], [0.71, 1.84, 33.05], [5.17, 1.05, 31.57], [-1.52, 5.75, 31.75], [0.72, 1.88, 30.37], [3.98, 1.82, 30.19], [5.04, 3.45, 30.18], [-1.68, 6.04, 29.16], [4.84, 1.16, 28.63], [5.0, 3.47, 27.39], [6.34, 0.2, 27.72], [0.45, 1.99, 27.46], [-1.51, 5.82, 26.43], [3.18, 2.45, 45.27], [3.03, 0.21, 44.15], [2.01, 3.25, 44.25], [2.71, 5.11, 44.42], [0.58, 4.31, 42.88], [2.78, 2.71, 42.69], [2.87, 4.99, 41.37], [-0.39, 4.97, 41.42], [2.92, 0.26, 41.41], [2.89, 2.63, 40.02], [0.67, 4.22, 40.02], [2.94, 0.25, 38.62], [1.78, 3.43, 38.62], [2.85, 5.01, 38.62], [0.67, 4.22, 37.23], [2.89, 2.63, 37.23], [2.85, 5.01, 35.83], [-0.44, 5.01, 35.83], [2.94, 0.25, 35.83], [2.89, 2.63, 34.44], [0.67, 4.22, 34.44], [2.94, 0.25, 33.05], [1.78, 3.43, 33.05], [2.85, 5.01, 33.05], [0.68, 4.17, 31.6], [2.92, 2.64, 31.7], [2.83, 4.99, 30.32], [-0.42, 5.01, 30.28], [2.94, 0.25, 30.38], [2.68, 2.71, 29.01], [0.49, 4.41, 28.69], [3.04, 0.08, 27.06], [1.75, 3.38, 27.5], [2.86, 5.05, 27.64], [2.95, 2.42, 26.3]], "largest_force_eV_per_A": 0.053}, "notes_on_the_results": {"warnings": ["SrTiO₃'s bare levels, and so the dipole, are those of its partly filled plane, and may be far from a real surface's. So may the line-up, where the crystals hardly bond.", "The joined cell has rearranged, moving an atom of O in SrUO₄ by 2.1 Å, and another search could end elsewhere.", "The crystals have begun to react or mix, and the values include that. These atoms have lost at least half of their shortest bonds to their own crystal, and are bonded to the other: 1 O of SrUO₄ (from U to Ti).", "The method joins the film to the table's slab again only where under 0.5 J/m² of work is left, so this joined cell is the search's own, and may not be the lowest. A lower one would have a higher work, and could have another line-up and dipole.", "The comparison with measurements had each search's own bare slabs and joined cell, so it doesn't test a work that is found this way."]}, "run_times": ["structure search with the learned potential PET-MAD and D3 (130 atoms): 358 s on 16 vCPUs (AMD EPYC).", "r²SCAN+rVV10 potentials and edges of a bulk crystal in our DFT code (6 atoms): 7 s on 16 vCPUs (Intel Xeon).", "HSE06 band edges of a bulk crystal in our DFT code (6 atoms): 26 s on 16 vCPUs (AMD EPYC).", "r²SCAN+rVV10 potentials and edges of a bulk crystal in our DFT code (5 atoms): 4 s on 16 vCPUs (AMD EPYC).", "HSE06 band edges of a bulk crystal in our DFT code (5 atoms): 5 s on 16 vCPUs (Intel Xeon).", "r²SCAN+rVV10 relaxation of a slab in our DFT code, 4 runs (60 to 130 atoms): 1,867 to 7,394 s each on 16 vCPUs (AMD EPYC, Intel Xeon).", "r²SCAN+rVV10 single point of a slab in our DFT code, 2 runs (60 to 130 atoms): 161 to 2,041 s each on 16 vCPUs (AMD EPYC, Intel Xeon).", "r²SCAN+rVV10 relaxation of a slab in our DFT code (70 atoms): 271 s on 16 vCPUs (Intel Xeon).", "r²SCAN+rVV10 single point of a slab in our DFT code (70 atoms): 31 s on 16 vCPUs (AMD EPYC).", "r²SCAN+rVV10 single point of the table's slab in our DFT code (60 atoms): 367 s on 16 vCPUs (Intel Xeon).", "HSE06 band edges of SrUO₄, at listed points and over the zone, in our DFT code (6 atoms): 16 s on 16 vCPUs (AMD EPYC).", "HSE06 band edges of SrTiO₃, at listed points and over the zone, in our DFT code (5 atoms): 12 s on 16 vCPUs (Intel Xeon)."]}